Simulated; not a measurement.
{"formula": "Ba3Pd2Sn7", "space_group": "Cmmm", "property": "Bader charges", "method": {"name": "r²SCAN, with Bader's analysis of the density", "program": "our DFT code", "known_error": "In our tests on over 100 crystals, our DFT code's and VASP's mean charges of an element differed by 0.01 e in the median, and by about 0.3 e at most, in perchlorates, where our DFT code's match a calculation with all the electrons."}, "notes": ["Sites are numbered by element in the order of the structure's list, and are given only where an element's atoms differ by 0.05 e or more.", "A Bader charge is not an oxidation state: in a salt it's usually smaller, and in an alloy it also counts how the atoms share the space.", "Our own script averages the atoms' charges, and gives any maximum of the density on a bond between two like atoms of a non-metal or metalloid to those atoms.", "Electrons between the atoms, as in an electride, count as an atom's unless the density has a maximum there.", "The values leave out spin–orbit coupling."], "structure": {"cell": {"a": 4.803, "b": 29.353, "c": 4.923}, "sites": [["Ba", "2a", 0, 0, 0], ["Ba", "4j", 0, 0.3184, 0.5], ["Pd", "4i", 0, 0.1287, 0], ["Sn", "2c", 0.5, 0, 0.5], ["Sn", "4i", 0, 0.2208, 0], ["Sn", "4i", 0, 0.4137, 0], ["Sn", "4j", 0, 0.0859, 0.5]], "relaxed_in": "r²SCAN", "starting_structure": "a guess, made by putting other elements into a known structure and scaling its cell"}, "values": {"mean_charges_e": {"Ba": 1.21, "Pd": -0.87, "Sn": -0.27}, "charges_of_unlike_sites_e": {"Ba1": 1.1, "Ba2": 1.26, "Sn1": -0.29, "Sn2": -0.58, "Sn3": -0.09, "Sn4": -0.13}, "mean_basin_volumes_Å3": {"Ba": 27.2, "Pd": 24.5, "Sn": 30.9}}, "ground_state": {"method": "r²SCAN", "program": "our DFT code", "energy_above_hull_meV_per_atom": 88, "magnetic_order": "none"}, "run_times": {"this_property": ["Our DFT code, r²SCAN single point with Bader charges (12 atoms, 240 k-points): 53 s on 4 vCPUs (AMD EPYC)."]}}